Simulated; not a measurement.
{"material": "Fm-3m TiN(100) on Fm-3m PbSe(100)", "family": "metals on semiconductors and insulators", "design": {"substrate": "PbSe", "film": "TiN", "fit": 1}, "method": "One abrupt interface between two stoichiometric slabs in vacuum, at 0 K, with the film strained to the substrate. Indices are on the axes of each space group's standard setting. Each crystal was relaxed beforehand in r²SCAN+rVV10 in VASP. The learned potential PET-MAD ranked its faces and endings, and with D3 chose the arrangement, and but for magnetic metals and some other magnets set the film's thinning and inner displacements and each slab's far face, which DFT holds as they are. r²SCAN+rVV10 in our DFT code (PAW, 480 eV, dipole correction) relaxed up to 6 Å on each side of the interface, and the same atoms of each slab alone, for up to three pairs of endings. The values are those of the pair with the highest work of separation less the cost of its two cuts, which is the potential's less what the bare slabs gain in DFT. Band edges are those of the unstrained bulk crystals in HSE06, plus any spin–orbit shift, lined up by the atoms' potentials in each slab's middle, and followed to the interface along any field there. The spin–orbit shifts of PbSe are HSE06's own, on that build. They're how far the whole zone's edges move, against the mean potential, when the coupling is turned on.", "check_against_measurements": {"summary": "The barriers were compared with published measurements on 249 pairs, whatever face was measured and with a pair's two barriers related by its measured gap, and were 0.45 eV off for electrons and 0.53 for holes (root mean square), with the largest misses on wide gaps. Their differences between two substrates under one metal beat predicting none, though for electrons only narrowly without the gaps of over 5 eV, but those between two metals on one substrate didn't: they were 0.44 eV off against 0.38, though 70% of those measured at 0.2 eV or more had the right sign. The works were compared with those of 62 pairs, mostly from liquid drops on ceramics or glass and then raised by 28% (the median by which the solid metals' calculated surface energies exceed their liquids' measured surface tensions), and were 0.76 J/m² too high on average, most of all on nitrides, SiC and diamond, and their differences were worse than predicting none (1.04 against 0.54 J/m²). The dipole is unchecked. Where two metals' barriers were calculated to differ by 0.65 eV or more, the measured difference was typically a third of that, so a ranking of metals is the calculation's, and may not hold in real contacts. The 25 electron barriers that were calculated at 0.6 eV or less, with 1.5 eV or more for holes, were 0.5 eV too low on average. About a fifth of the library was added after this comparison: most of its magnets, ordered alloys and semimetals, every crystal of over 24 atoms, and those with Pr, Nd or a noble gas. Eleven electron barriers with those metals, seven of them Cr's, were then 0.77 eV off, or 0.43 without Cr on BN, which was 2.2 eV too low. Three more were stopped unfinished.", "properties": {"electron barrier": {"bar": "missed, with an error in a change of substrate of 0.63 eV, against a bar of 0.40 and 1.31 for predicting no change", "least_change_taken_as_resolved": "0.65 eV"}, "hole barrier": {"bar": "missed, with an error in a change of substrate of 0.80 eV, against a bar of 0.40 and 1.71 for predicting no change", "least_change_taken_as_resolved": "0.8 eV"}}, "failed": {"a barrier's change between two metals on one substrate": "an error of 0.44 eV, against a bar of 0.40 and 0.38 for predicting no change", "work of separation": "an error in a change of 1.04 J/m², against a bar of 0.45 and 0.54 for predicting no change"}}, "known_limit": "Against measurements of liquid metals on crystals with a gap, this method's works of separation did worse than predicting no change. They are those of ideal, clean faces, and can be many times the measured ones, above all on diamond, SiC and nitrides. Our DFT code often warns that a k-mesh, which is shifted off Γ, lacks the crystal's symmetry. For 107 bulk crystals with that warning, the HSE06 gaps were within 0.1 eV of VASP's. Its effect on the slabs is untested.", "warnings": ["Nothing tests how far the two crystals would react in time, or whether this interface could be grown. Other faces, endings or oxygen contents can give very different values."], "caution": "Some of these results are doubtful; see the notes after them.", "substrate": {"formula": "PbSe", "space_group": "Fm-3m", "lattice_lengths_A": [6.145, 6.145, 6.145], "face": "(100)", "cells_in_the_ending": 1, "outer_planes_before_relaxing": "PbSe, PbSe at 3.1 Å", "on_the_relaxed_bare_face": "each element's outermost atom lies at a depth of 0.0 Å for Se and 0.0 Å for Pb", "hse06_gap_eV": 0.15, "r2scan_rvv10_gap_without_spin_orbit_coupling_eV": 0.57, "spin_orbit_coupling_included": true, "bare_ionisation_energy_eV": 4.46, "bare_electron_affinity_eV": 4.3}, "film": {"formula": "TiN", "space_group": "Fm-3m", "lattice_lengths_A": [4.233, 4.233, 4.233], "face": "(100)", "cells_in_the_ending": 1, "outer_planes_before_relaxing": "TiN, TiN at 2.1 Å", "on_the_relaxed_bare_face": "each element's outermost atom lies at a depth of 0.0 Å for N and 0.1 Å for Ti", "note": "The lattice lengths are the unstrained crystal's, and the bare levels the strained film's.", "bare_work_function_eV": 2.87}, "fit": "2 cells of TiN(100) on 1 of PbSe(100), with [010] along [011], in 18.9 Å² and 40 atoms; the film is strained by +2.7% and +2.7% in the plane and −0.8% along its normal", "values": {"electron_barrier_eV": null, "hole_barrier_eV": null, "work_of_separation_J_per_m2": 0.87, "shortest_distance_across_A": 2.87, "interface_dipole_eV": null}, "standard_errors": {"electron_barrier_eV": null, "hole_barrier_eV": null, "interface_dipole_eV": null}, "definitions": {"electron_barrier_eV": "The substrate's conduction edge less the Fermi level.", "hole_barrier_eV": "The Fermi level less the substrate's valence edge.", "work_of_separation_J_per_m2": "The energy to part the interface into two relaxed slabs, with the film still strained.", "shortest_distance_across_A": "The shortest distance between an atom of the substrate and one of the film.", "interface_dipole_eV": "How far joining raises the film's levels against the substrate's, from where a common vacuum level puts them.", "standard_errors": "Rough allowances for tied endings, a field in a slab, charge in r²SCAN's bands or a semimetal's gap on the k-mesh. They aren't statistical, and leave out the method's own error."}, "search": ["the learned potential PET-MAD, with D3's dispersion, relaxed 32 placings, and has a work of separation of 0.97 J/m² for this one", "PbSe ends, before relaxing and in one cell of its face, in PbSe, PbSe at 3.1 Å", "TiN ends, before relaxing and in one cell of its face, in TiN, TiN at 2.1 Å"], "other_endings": [], "bonding": "shortest distance across 2.87 Å (Ti–Se, the film's atom first); contacts within 1.17 times their covalent radii and 0.7 Å of both atoms' shortest: Ti–Se 5.3 per nm² at 2.87 Å, Ti–Pb 5.3 per nm² at 3.06 Å", "structure": {"cell_A": [[4.345, 0.0, 0.0], [0.0, 4.345, 0.0], [0.0, 0.0, 48.0]], "symbols": "Pb Se Pb Se Pb Se Pb Se Pb Se Pb Se Pb Se Pb Se Ti N Ti N Ti N Ti N Ti N Ti N Ti N Ti N Ti N Ti N Ti N Ti N", "substrate_atoms": 16, "positions_from_the_learned_potential_A": [[2.17, 2.17, 6.63], [4.34, 4.34, 6.61], [4.34, 4.34, 9.51], [2.17, 2.17, 9.51], [2.17, 2.17, 12.71], [0.0, 0.0, 12.71], [0.0, 0.0, 15.79], [2.17, 2.17, 15.79], [2.17, 2.17, 18.86], [0.0, 0.0, 18.86], [0.0, 0.0, 21.93], [2.17, 2.17, 21.93], [2.15, 2.17, 25.02], [4.32, 0.0, 25.12], [4.34, 4.24, 27.98], [2.13, 2.19, 28.03], [2.11, 0.12, 41.24], [2.11, 2.29, 41.39], [2.11, 2.29, 39.26], [2.11, 0.12, 39.28], [2.11, 0.12, 37.2], [2.11, 2.29, 37.17], [2.11, 2.29, 35.07], [2.11, 0.12, 35.11], [2.1, 0.12, 33.0], [2.11, 2.29, 32.97], [2.11, 2.29, 30.94], [2.11, 0.12, 30.9], [4.28, 2.29, 41.24], [4.28, 0.12, 41.39], [4.28, 0.12, 39.26], [4.28, 2.29, 39.28], [4.28, 2.29, 37.2], [4.28, 0.12, 37.17], [4.28, 0.12, 35.08], [4.28, 2.29, 35.11], [4.28, 2.29, 33.0], [4.28, 0.12, 33.01], [4.28, 0.12, 31.06], [4.28, 2.29, 30.9]], "relaxed_positions_A": [[2.17, 2.17, 6.63], [4.34, 4.34, 6.61], [4.34, 4.34, 9.51], [2.17, 2.17, 9.51], [2.17, 2.17, 12.71], [0.0, 0.0, 12.71], [0.0, 0.0, 15.79], [2.17, 2.17, 15.79], [2.17, 2.17, 18.86], [0.0, 0.0, 18.86], [0.0, 0.0, 21.93], [2.17, 2.17, 21.93], [2.16, 2.16, 25.01], [4.32, 0.0, 25.06], [4.35, 4.22, 27.97], [2.13, 2.2, 28.04], [2.11, 0.11, 41.21], [2.11, 2.29, 41.37], [2.11, 2.29, 39.23], [2.11, 0.11, 39.25], [2.1, 0.12, 37.17], [2.11, 2.29, 37.15], [2.11, 2.29, 35.05], [2.11, 0.12, 35.1], [2.1, 0.12, 33.0], [2.11, 2.29, 32.94], [2.11, 2.29, 30.91], [2.11, 0.12, 30.9], [4.28, 2.29, 41.21], [4.28, 0.12, 41.37], [4.28, 0.11, 39.23], [4.28, 2.29, 39.25], [4.28, 2.29, 37.17], [4.28, 0.12, 37.15], [4.28, 0.12, 35.07], [4.28, 2.29, 35.1], [4.28, 2.29, 33.0], [4.28, 0.12, 32.97], [4.28, 0.13, 31.02], [4.28, 2.29, 30.9]], "largest_force_eV_per_A": 0.022}, "notes_on_the_results": {"warnings": ["Spin–orbit coupling may close or invert PbSe's gap, so its edges may be out by a few tenths of an eV.", "The Fermi level has reached r²SCAN's own conduction band, whose carriers hold it back, so the barriers are less sure. The edges are read just behind the relaxed atoms.", "The comparison with measurements had no search of the whole zone, and took every spin–orbit shift from r²SCAN, so it doesn't test how the edges of PbSe are found here."], "why_null": "Values of electron_barrier_eV, hole_barrier_eV and interface_dipole_eV that aren't known to be sound are left out."}, "run_times": ["structure search with the learned potential PET-MAD and D3 (40 atoms): 119 s on 16 vCPUs (AMD EPYC).", "r²SCAN+rVV10 potentials and edges of a bulk crystal in our DFT code (2 atoms): 4 s on 16 vCPUs (AMD EPYC).", "HSE06 band edges of a bulk crystal in our DFT code (2 atoms): 6 s on 16 vCPUs (AMD EPYC).", "r²SCAN+rVV10 relaxation of a slab in our DFT code, 3 runs (16 to 40 atoms): 22 to 165 s each on 16 vCPUs (AMD EPYC, Intel Xeon).", "r²SCAN+rVV10 single point of a slab in our DFT code, 3 runs (16 to 40 atoms): 17 to 63 s each on 16 vCPUs (AMD EPYC, Intel Xeon).", "HSE06 band edges of PbSe, at listed points and over the zone, in our DFT code (2 atoms): 9 s on 16 vCPUs (Intel Xeon).", "HSE06 band edges of PbSe over the zone, without and with spin–orbit coupling, each started from r²SCAN, in our DFT code (2 atoms): 41 s on 16 vCPUs (Intel Xeon)."]}